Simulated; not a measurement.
{"material": "Fm-3m ZrN(100) on R-3m Bi₂Te₃(0001)", "family": "metals on semiconductors and insulators", "design": {"substrate": "Bi2Te3", "film": "ZrN", "fit": 1}, "method": "One abrupt interface between two stoichiometric slabs in vacuum, at 0 K, with the film strained to the substrate. Indices are on the axes of each space group's standard setting. Each crystal was relaxed beforehand in r²SCAN+rVV10 in VASP. The learned potential PET-MAD ranked its faces and endings, and with D3 chose the arrangement, and but for magnetic metals and some other magnets set the film's thinning and inner displacements and each slab's far face, which DFT holds as they are. r²SCAN+rVV10 in our DFT code (PAW, 480 eV, dipole correction) relaxed up to 6 Å on each side of the interface, and the same atoms of each slab alone, for up to three pairs of endings. The values are those of the pair with the highest work of separation less the cost of its two cuts, which is the potential's less what the bare slabs gain in DFT. Band edges are those of the unstrained bulk crystals in HSE06, plus any spin–orbit shift, lined up by the atoms' potentials in each slab's middle, and followed to the interface along any field there. The spin–orbit shifts of Bi₂Te₃ are HSE06's own, on that build. They're how far the whole zone's edges move, against the mean potential, when the coupling is turned on.", "check_against_measurements": {"summary": "The barriers were compared with published measurements on 249 pairs, whatever face was measured and with a pair's two barriers related by its measured gap, and were 0.45 eV off for electrons and 0.53 for holes (root mean square), with the largest misses on wide gaps. Their differences between two substrates under one metal beat predicting none, though for electrons only narrowly without the gaps of over 5 eV, but those between two metals on one substrate didn't: they were 0.44 eV off against 0.38, though 70% of those measured at 0.2 eV or more had the right sign. The works were compared with those of 62 pairs, mostly from liquid drops on ceramics or glass and then raised by 28% (the median by which the solid metals' calculated surface energies exceed their liquids' measured surface tensions), and were 0.76 J/m² too high on average, most of all on nitrides, SiC and diamond, and their differences were worse than predicting none (1.04 against 0.54 J/m²). The dipole is unchecked. Where two metals' barriers were calculated to differ by 0.65 eV or more, the measured difference was typically a third of that, so a ranking of metals is the calculation's, and may not hold in real contacts. The 25 electron barriers that were calculated at 0.6 eV or less, with 1.5 eV or more for holes, were 0.5 eV too low on average. About a fifth of the library was added after this comparison: most of its magnets, ordered alloys and semimetals, every crystal of over 24 atoms, and those with Pr, Nd or a noble gas. Eleven electron barriers with those metals, seven of them Cr's, were then 0.77 eV off, or 0.43 without Cr on BN, which was 2.2 eV too low. Three more were stopped unfinished.", "properties": {"electron barrier": {"bar": "missed, with an error in a change of substrate of 0.63 eV, against a bar of 0.40 and 1.31 for predicting no change", "least_change_taken_as_resolved": "0.65 eV"}, "hole barrier": {"bar": "missed, with an error in a change of substrate of 0.80 eV, against a bar of 0.40 and 1.71 for predicting no change", "least_change_taken_as_resolved": "0.8 eV"}}, "failed": {"a barrier's change between two metals on one substrate": "an error of 0.44 eV, against a bar of 0.40 and 0.38 for predicting no change", "work of separation": "an error in a change of 1.04 J/m², against a bar of 0.45 and 0.54 for predicting no change"}}, "known_limit": "Against measurements of liquid metals on crystals with a gap, this method's works of separation did worse than predicting no change. They are those of ideal, clean faces, and can be many times the measured ones, above all on diamond, SiC and nitrides. Our DFT code often warns that a k-mesh, which is shifted off Γ, lacks the crystal's symmetry. For 107 bulk crystals with that warning, the HSE06 gaps were within 0.1 eV of VASP's. Its effect on the slabs is untested.", "warnings": ["Nothing tests how far the two crystals would react in time, or whether this interface could be grown. Other faces, endings or oxygen contents can give very different values."], "caution": "Some of these results are doubtful; see the notes after them.", "substrate": {"formula": "Bi2Te3", "space_group": "R-3m", "lattice_lengths_A": [4.393, 4.393, 31.582], "face": "(0001)", "cells_in_the_ending": 1, "outer_planes_before_relaxing": "Te, Bi at 1.7 Å", "on_the_relaxed_bare_face": "each element's outermost atom lies at a depth of 0.0 Å for Te and 1.7 Å for Bi", "hse06_gap_eV": 0.08, "r2scan_rvv10_gap_without_spin_orbit_coupling_eV": 0.72, "spin_orbit_coupling_included": true, "bare_ionisation_energy_eV": 5.3, "bare_electron_affinity_eV": 5.21}, "film": {"formula": "ZrN", "space_group": "Fm-3m", "lattice_lengths_A": [4.58, 4.58, 4.58], "face": "(100)", "cells_in_the_ending": 1, "outer_planes_before_relaxing": "ZrN, ZrN at 2.3 Å", "on_the_relaxed_bare_face": "each element's outermost atom lies at a depth of 0.0 Å for N and 0.2 Å for Zr", "note": "The lattice lengths are the unstrained crystal's, and the bare levels the strained film's.", "bare_work_function_eV": 2.08}, "fit": "5 cells of ZrN(100) on 3 of Bi₂Te₃(0001), with [001] along [1-210], in 50.1 Å² and 105 atoms; the film is strained by −0.3% and −4.1% in the plane and +0.9% along its normal", "values": {"electron_barrier_eV": null, "hole_barrier_eV": null, "work_of_separation_J_per_m2": 0.94, "shortest_distance_across_A": 3.12, "interface_dipole_eV": null}, "standard_errors": {"electron_barrier_eV": null, "hole_barrier_eV": null, "interface_dipole_eV": null}, "definitions": {"electron_barrier_eV": "The substrate's conduction edge less the Fermi level.", "hole_barrier_eV": "The Fermi level less the substrate's valence edge.", "work_of_separation_J_per_m2": "The energy to part the interface into two relaxed slabs, with the film still strained.", "shortest_distance_across_A": "The shortest distance between an atom of the substrate and one of the film.", "interface_dipole_eV": "How far joining raises the film's levels against the substrate's, from where a common vacuum level puts them.", "standard_errors": "Rough allowances for tied endings, a field in a slab, charge in r²SCAN's bands or a semimetal's gap on the k-mesh. They aren't statistical, and leave out the method's own error."}, "search": ["the learned potential PET-MAD, with D3's dispersion, relaxed 32 placings, and has a work of separation of 0.99 J/m² for this one", "Bi₂Te₃ ends, before relaxing and in one cell of its face, in Te, Bi at 1.7 Å", "ZrN ends, before relaxing and in one cell of its face, in ZrN, ZrN at 2.3 Å"], "other_endings": [], "bonding": "shortest distance across 3.12 Å (Zr–Te, the film's atom first); contacts within 1.17 times their covalent radii and 0.7 Å of both atoms' shortest: Zr–Te 10.0 per nm² at 3.12–3.64 Å", "structure": {"cell_A": [[4.393, 0.0, 0.0], [-2.197, 11.414, 0.0], [0.0, 0.0, 57.6]], "symbols": "Te Bi Te Bi Te Te Bi Te Bi Te Te Bi Te Bi Te Te Bi Te Bi Te Te Bi Te Bi Te Te Bi Te Bi Te Te Bi Te Bi Te Te Bi Te Bi Te Te Bi Te Bi Te Zr N Zr N Zr N Zr N Zr N Zr N Zr N Zr N Zr N Zr N Zr N Zr N Zr N Zr N Zr N Zr N Zr N Zr N Zr N Zr N Zr N Zr N Zr N Zr N Zr N Zr N Zr N Zr N Zr N Zr N", "substrate_atoms": 45, "positions_from_the_learned_potential_A": [[0.01, 0.0, 7.17], [2.2, 1.27, 8.88], [0.0, 2.54, 10.94], [0.0, 0.0, 12.98], [2.2, 1.27, 14.7], [0.0, 2.54, 17.71], [2.2, 3.8, 19.43], [2.2, 1.27, 21.47], [0.0, 2.54, 23.5], [2.2, 3.8, 25.22], [2.2, 1.27, 28.24], [-0.0, 2.54, 29.95], [-2.14, 11.39, 32.08], [2.28, 1.27, 34.01], [0.13, 2.49, 35.79], [2.2, 3.81, 7.17], [0.01, 5.08, 8.88], [2.2, 6.34, 10.94], [2.2, 3.8, 12.98], [-0.0, 5.07, 14.7], [2.2, 6.34, 17.71], [-0.0, 7.61, 19.43], [-0.0, 5.07, 21.47], [2.2, 6.34, 23.5], [-0.0, 7.61, 25.22], [0.0, 5.07, 28.24], [2.2, 6.34, 29.95], [2.08, 3.83, 32.09], [-0.04, 5.07, 34.02], [1.95, 6.35, 35.84], [0.01, 7.61, 7.17], [2.2, 8.88, 8.88], [0.0, 10.15, 10.94], [0.0, 7.61, 12.98], [2.2, 8.88, 14.7], [0.0, 10.15, 17.71], [2.2, 11.41, 19.43], [2.2, 8.88, 21.47], [0.0, 10.15, 23.5], [2.2, 11.41, 25.22], [2.2, 8.88, 28.24], [-0.0, 10.15, 29.95], [0.04, 7.61, 32.12], [2.16, 8.88, 34.05], [0.11, 10.22, 35.81], [-1.36, 10.92, 50.21], [-1.36, 8.63, 50.43], [0.84, 10.91, 48.0], [-1.36, 10.91, 48.03], [-1.36, 10.92, 45.71], [0.84, 1.78, 45.71], [0.84, 10.92, 43.4], [-1.36, 10.92, 43.4], [-1.38, 10.93, 41.1], [0.82, 10.92, 41.04], [0.81, 10.91, 38.79], [-1.4, 10.92, 38.76], [0.84, 4.07, 50.21], [0.84, 1.78, 50.43], [3.03, 4.07, 48.0], [0.84, 4.07, 48.03], [0.84, 4.07, 45.71], [0.84, 6.35, 45.71], [3.03, 4.07, 43.4], [0.84, 4.07, 43.4], [0.84, 4.06, 41.1], [3.04, 4.07, 41.03], [3.04, 4.07, 38.84], [0.85, 4.08, 38.78], [3.03, 1.78, 50.21], [0.84, 10.92, 50.43], [0.84, 1.78, 48.0], [3.03, 1.78, 48.03], [3.03, 1.78, 45.71], [3.03, 4.07, 45.71], [0.84, 1.78, 43.4], [3.03, 1.78, 43.4], [3.02, 1.78, 41.1], [0.82, 1.78, 41.03], [0.8, 1.8, 38.78], [2.99, 1.78, 38.77], [0.84, 8.63, 50.21], [0.84, 6.35, 50.43], [-1.36, 8.63, 48.0], [0.84, 8.63, 48.03], [0.84, 8.63, 45.71], [0.84, 10.92, 45.71], [-1.36, 8.63, 43.4], [0.84, 8.63, 43.4], [0.84, 8.64, 41.11], [-1.35, 8.63, 41.04], [-1.35, 8.63, 38.85], [0.85, 8.62, 38.78], [3.03, 6.35, 50.21], [3.04, 4.07, 50.43], [0.84, 6.35, 48.0], [3.03, 6.35, 48.03], [3.03, 6.35, 45.71], [-1.36, 8.63, 45.71], [0.84, 6.35, 43.4], [3.03, 6.35, 43.4], [3.05, 6.35, 41.12], [0.86, 6.35, 41.04], [0.88, 6.35, 38.8], [3.08, 6.35, 38.82]], "relaxed_positions_A": [[0.01, 0.0, 7.17], [2.2, 1.27, 8.88], [0.0, 2.54, 10.94], [0.0, 0.0, 12.98], [2.2, 1.27, 14.7], [0.0, 2.54, 17.71], [2.2, 3.8, 19.43], [2.2, 1.27, 21.47], [0.0, 2.54, 23.5], [2.2, 3.8, 25.22], [2.2, 1.27, 28.24], [0.0, 2.54, 29.95], [-2.16, 11.39, 32.07], [2.24, 1.26, 33.97], [0.05, 2.51, 35.77], [2.2, 3.81, 7.17], [0.01, 5.08, 8.88], [2.2, 6.34, 10.94], [2.2, 3.8, 12.98], [0.0, 5.07, 14.7], [2.2, 6.34, 17.71], [0.0, 7.61, 19.43], [0.0, 5.07, 21.47], [2.2, 6.34, 23.5], [0.0, 7.61, 25.22], [0.0, 5.07, 28.24], [2.2, 6.34, 29.95], [2.14, 3.82, 32.06], [0.02, 5.05, 33.99], [2.01, 6.33, 35.81], [0.01, 7.61, 7.17], [2.2, 8.88, 8.88], [0.0, 10.15, 10.94], [0.0, 7.61, 12.98], [2.2, 8.88, 14.7], [0.0, 10.15, 17.71], [2.2, 11.41, 19.43], [2.2, 8.88, 21.47], [0.0, 10.15, 23.5], [2.2, 11.41, 25.22], [2.2, 8.88, 28.24], [0.0, 10.15, 29.95], [0.01, 7.6, 32.11], [2.12, 8.86, 34.03], [0.06, 10.21, 35.79], [-1.34, 10.93, 50.18], [-1.34, 8.64, 50.4], [0.86, 10.93, 47.97], [-1.34, 10.93, 48.01], [-1.34, 10.93, 45.68], [0.86, 1.8, 45.68], [0.86, 10.93, 43.37], [-1.34, 10.93, 43.37], [-1.35, 10.93, 41.07], [0.85, 10.93, 40.99], [0.84, 10.92, 38.73], [-1.37, 10.93, 38.79], [0.86, 4.08, 50.18], [0.86, 1.8, 50.4], [3.05, 4.08, 47.97], [0.86, 4.08, 48.01], [0.86, 4.08, 45.68], [0.86, 6.36, 45.68], [3.06, 4.08, 43.37], [0.86, 4.08, 43.37], [0.86, 4.08, 41.07], [3.06, 4.08, 40.98], [3.06, 4.08, 38.75], [0.86, 4.09, 38.78], [3.05, 1.8, 50.18], [0.86, 10.93, 50.4], [0.86, 1.8, 47.97], [3.06, 1.8, 48.01], [3.06, 1.8, 45.68], [3.06, 4.08, 45.68], [0.86, 1.8, 43.37], [3.06, 1.8, 43.37], [3.04, 1.79, 41.06], [0.85, 1.79, 40.99], [0.83, 1.81, 38.73], [3.02, 1.79, 38.78], [0.86, 8.64, 50.18], [0.86, 6.36, 50.4], [-1.34, 8.64, 47.97], [0.86, 8.64, 48.01], [0.86, 8.65, 45.68], [0.86, 10.93, 45.68], [-1.34, 8.65, 43.37], [0.86, 8.65, 43.37], [0.86, 8.65, 41.06], [-1.33, 8.65, 40.99], [-1.33, 8.65, 38.76], [0.87, 8.63, 38.78], [3.05, 6.36, 50.18], [3.06, 4.08, 50.4], [0.86, 6.36, 47.97], [3.06, 6.36, 48.01], [3.06, 6.36, 45.68], [-1.34, 8.65, 45.68], [0.86, 6.36, 43.37], [3.06, 6.36, 43.37], [3.07, 6.36, 41.08], [0.87, 6.36, 40.99], [0.89, 6.36, 38.73], [3.1, 6.36, 38.82]], "largest_force_eV_per_A": 0.035}, "notes_on_the_results": {"warnings": ["Spin–orbit coupling may close or invert Bi₂Te₃'s gap, so its edges may be out by a few tenths of an eV.", "The Fermi level has reached r²SCAN's own conduction band, whose carriers hold it back, so the barriers are less sure. The edges are read just behind the relaxed atoms.", "The comparison with measurements had no search of the whole zone, and took every spin–orbit shift from r²SCAN, so it doesn't test how the edges of Bi₂Te₃ are found here."], "why_null": "Values of electron_barrier_eV, hole_barrier_eV and interface_dipole_eV that aren't known to be sound are left out."}, "run_times": ["structure search with the learned potential PET-MAD and D3 (105 atoms): 108 s on 16 vCPUs (AMD EPYC).", "r²SCAN+rVV10 potentials and edges of a bulk crystal in our DFT code (5 atoms): 7 s on 16 vCPUs (AMD EPYC).", "HSE06 band edges of a bulk crystal in our DFT code (5 atoms): 10 s on 16 vCPUs (AMD EPYC).", "r²SCAN+rVV10 relaxation of a slab in our DFT code, 3 runs (45 to 105 atoms): 24 to 525 s each on 16 vCPUs (AMD EPYC).", "r²SCAN+rVV10 single point of a slab in our DFT code (105 atoms): 443 s on 60 vCPUs (Intel Xeon).", "r²SCAN+rVV10 single point of a slab in our DFT code, 2 runs (45 to 60 atoms): 80 to 84 s each on 16 vCPUs (AMD EPYC).", "HSE06 band edges of Bi₂Te₃, at listed points and over the zone, in our DFT code (5 atoms): 14 s on 16 vCPUs (AMD EPYC).", "HSE06 band edges of Bi₂Te₃ over the zone, without and with spin–orbit coupling, each started from r²SCAN, in our DFT code (5 atoms): 174 s on 16 vCPUs (Intel Xeon)."]}